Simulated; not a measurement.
{"material": "P2₁/m ZrSe₃(001) on F-43m InSb(110)", "family": "junctions of semiconductors and insulators", "design": {"substrate": "InSb", "film": "ZrSe3", "fit": 1}, "method": "One abrupt interface between two stoichiometric slabs in vacuum, at 0 K, with the film strained to the substrate. Indices are on the axes of each space group's standard setting. Each crystal was relaxed beforehand in r²SCAN+rVV10 in VASP. The learned potential PET-MAD ranked its faces and endings, and with D3 chose the arrangement, and but for magnetic metals and some other magnets set the film's thinning and inner displacements and each slab's far face, which DFT holds as they are. r²SCAN+rVV10 in our DFT code (PAW, 480 eV, dipole correction) relaxed up to 6 Å on each side of the interface, and the same atoms of each slab alone, for up to three pairs of endings. The values are those of the pair with the highest work of separation less the cost of its two cuts, which is the potential's less what the bare slabs gain in DFT. Band edges are those of the unstrained bulk crystals in HSE06, plus any spin–orbit shift from r²SCAN in VASP, lined up by the atoms' potentials in each slab's middle, and followed to the interface along any field there.", "check_against_measurements": {"summary": "The valence offsets were compared with published measurements on 103 pairs, whatever face was measured, and the conduction offsets on 40, many of them derived from measured gaps. They were 0.91 and 0.93 eV off (root mean square). Half of the valence offsets were within 0.38 eV, but 19 missed by over 1 eV, and the worst by 3.9 eV. Sorted afterwards, those with a face that is said to be made neutral by a partly filled plane, or with a warning of a field, did no better than predicting no change, and those with a gap of over 6 eV were about 1.2 eV off. The work and the dipole are unchecked. About a fifth of the library was added after this comparison: most of its magnets, ordered alloys and semimetals, every crystal of over 24 atoms, and those with Pr, Nd or a noble gas.", "properties": {"valence offset": {"bar": "missed, with a mean error in a change of 0.92 eV, against a bar of 0.35 and 1.76 for predicting no change", "least_change_taken_as_resolved": "0.95 eV"}, "conduction offset": {"bar": "missed, with a mean error in a change of 0.70 eV, against a bar of 0.35 and 1.42 for predicting no change", "least_change_taken_as_resolved": "0.95 eV"}}}, "known_limit": "Our DFT code often warns that a k-mesh, which is shifted off Γ, lacks the crystal's symmetry. For 107 bulk crystals with that warning, the HSE06 gaps were within 0.1 eV of VASP's. Its effect on the slabs is untested.", "warnings": ["Nothing tests how far the two crystals would react in time, or whether this interface could be grown. Other faces, endings or oxygen contents can give very different values."], "caution": "Some of these results are doubtful; see the notes after them.", "substrate": {"formula": "InSb", "space_group": "F-43m", "lattice_lengths_A": [6.528, 6.528, 6.528], "face": "(110)", "cells_in_the_ending": 1, "outer_planes_before_relaxing": "InSb, InSb at 2.3 Å", "on_the_relaxed_bare_face": "each element's outermost atom lies at a depth of 0.0 Å for Sb and 0.8 Å for In", "hse06_gap_eV": 0.09, "r2scan_rvv10_gap_without_spin_orbit_coupling_eV": 0.09, "spin_orbit_coupling_included": true, "bare_ionisation_energy_eV": 4.61, "bare_electron_affinity_eV": 4.52}, "film": {"formula": "ZrSe3", "space_group": "P2_1/m", "lattice_lengths_A": [5.418, 3.761, 9.544], "face": "(001)", "cells_in_the_ending": 1, "outer_planes_before_relaxing": "Se₂, Zr at 1.7 Å, Se at 2.6 Å", "on_the_relaxed_bare_face": "each element's outermost atom lies at a depth of 0.0 Å for Se and 1.6 Å for Zr", "note": "The lattice lengths are the unstrained crystal's, and the bare levels the strained film's.", "hse06_gap_eV": 0.95, "r2scan_rvv10_gap_without_spin_orbit_coupling_eV": 0.56, "spin_orbit_coupling_included": true, "bare_ionisation_energy_eV": 5.68, "bare_electron_affinity_eV": 4.73}, "fit": "3 cells of ZrSe₃(001) on 2 of InSb(110), with [1-10] along [001], in 60.3 Å² and 112 atoms; the film is strained by +0.2% and −1.6% in the plane and +0.7% along its normal", "values": {"valence_offset_eV": -0.13, "conduction_offset_eV": 0.73, "work_of_separation_J_per_m2": 0.2, "shortest_distance_across_A": 2.7, "interface_dipole_eV": 0.94, "alignment": "between types I and II, as the two valence edges are nearly level"}, "standard_errors": {"valence_offset_eV": 0.2, "conduction_offset_eV": 0.2, "interface_dipole_eV": 0.2}, "definitions": {"valence_offset_eV": "The film's valence edge less the substrate's.", "conduction_offset_eV": "The film's conduction edge less the substrate's.", "work_of_separation_J_per_m2": "The energy to part the interface into two relaxed slabs, with the film still strained.", "shortest_distance_across_A": "The shortest distance between an atom of the substrate and one of the film.", "interface_dipole_eV": "How far joining raises the film's levels against the substrate's, from where a common vacuum level puts them.", "standard_errors": "Rough allowances for tied endings, a field in a slab, charge in r²SCAN's bands or a semimetal's gap on the k-mesh. They aren't statistical, and leave out the method's own error."}, "search": ["the learned potential PET-MAD, with D3's dispersion, relaxed 32 placings, and has a work of separation of 0.29 J/m² for this one", "InSb ends, before relaxing and in one cell of its face, in InSb, InSb at 2.3 Å", "ZrSe₃ ends, before relaxing and in one cell of its face, in Se₂, Zr at 1.7 Å, Se at 2.6 Å"], "other_endings": [], "bonding": "shortest distance across 2.70 Å (Se–Sb, the film's atom first); contacts within 1.17 times their covalent radii and 0.7 Å of both atoms' shortest: Se–Sb 3.3 per nm² at 2.70–2.94 Å, Se–In 3.3 per nm² at 2.74–2.76 Å", "structure": {"cell_A": [[0.0, 6.528, 0.0], [-9.231, 0.0, 0.0], [0.0, 0.0, 64.0]], "symbols": "In Sb In Sb In Sb In Sb In Sb In Sb In Sb In Sb In Sb In Sb In Sb In Sb In Sb In Sb In Sb In Sb In Sb In Sb In Sb In Sb Se Se Zr Se Se Zr Se Se Se Se Zr Se Se Zr Se Se Se Se Zr Se Se Zr Se Se Se Se Zr Se Se Zr Se Se Se Se Zr Se Se Zr Se Se Se Se Zr Se Se Zr Se Se Se Se Zr Se Se Zr Se Se Se Se Zr Se Se Zr Se Se Se Se Zr Se Se Zr Se Se", "substrate_atoms": 40, "positions_from_the_learned_potential_A": [[-2.31, 3.73, 8.42], [-4.62, 5.1, 7.61], [-4.61, 6.47, 10.11], [-2.3, 1.58, 10.2], [-2.31, 3.26, 12.48], [-4.62, 4.9, 12.48], [-4.62, 0.0, 14.78], [-2.31, 1.63, 14.78], [-2.31, 3.26, 17.09], [-4.62, 4.9, 17.09], [-4.62, 0.0, 19.4], [-2.31, 1.63, 19.4], [-2.31, 3.26, 21.71], [-4.62, 4.9, 21.71], [-4.62, 0.0, 24.02], [-2.31, 1.63, 24.02], [-2.34, 3.29, 26.29], [-4.62, 4.89, 26.33], [-4.59, 0.01, 28.56], [-2.32, 1.58, 28.56], [-6.93, 3.73, 8.42], [-9.23, 5.1, 7.61], [-9.22, 6.47, 10.11], [-6.92, 1.58, 10.2], [-6.92, 3.26, 12.48], [0.0, 4.9, 12.48], [0.0, 0.0, 14.78], [-6.92, 1.63, 14.78], [-6.92, 3.26, 17.09], [0.0, 4.9, 17.09], [0.0, 0.0, 19.4], [-6.92, 1.63, 19.4], [-6.92, 3.26, 21.71], [0.0, 4.9, 21.71], [0.0, 0.0, 24.02], [-6.92, 1.63, 24.02], [-6.92, 3.33, 26.24], [-0.03, 4.85, 26.29], [-9.19, 0.08, 28.42], [-6.88, 1.62, 28.47], [-2.38, 5.44, 56.39], [-4.15, 3.03, 56.35], [-6.35, 3.13, 54.74], [-4.8, 5.31, 53.72], [-4.81, 2.04, 52.75], [-3.26, 4.22, 51.74], [-5.44, 4.29, 50.13], [-4.2, 6.29, 50.07], [-4.72, 2.06, 46.87], [-3.47, 4.05, 46.81], [-5.65, 4.12, 45.21], [-4.1, 6.3, 44.21], [-4.11, 3.04, 43.21], [-2.56, 5.21, 42.22], [-4.74, 5.28, 40.61], [-6.57, 2.93, 40.54], [-4.02, 3.05, 37.35], [-2.77, 5.04, 37.28], [-4.95, 5.11, 35.68], [-6.48, 2.94, 34.65], [-3.4, 4.01, 33.7], [-4.95, 1.87, 32.65], [-4.3, 6.07, 31.18], [-5.74, 4.02, 31.08], [-5.46, 1.08, 56.39], [-7.22, 5.2, 56.35], [-0.2, 5.31, 54.74], [-7.88, 0.96, 53.72], [-7.89, 4.22, 52.75], [-6.34, 6.4, 51.74], [-8.52, 6.47, 50.13], [-7.27, 1.94, 50.07], [-7.8, 4.24, 46.87], [-6.54, 6.23, 46.81], [-8.72, 6.3, 45.21], [-7.18, 1.95, 44.21], [-7.18, 5.21, 43.21], [-5.64, 0.86, 42.22], [-7.82, 0.93, 40.61], [-0.42, 5.1, 40.54], [-7.1, 5.23, 37.35], [-5.84, 0.69, 37.28], [-8.02, 0.76, 35.68], [-0.33, 5.12, 34.64], [-6.5, 6.22, 33.7], [-8.01, 4.04, 32.67], [-7.23, 1.88, 31.14], [-8.86, 6.13, 31.08], [-8.53, 3.26, 56.39], [-1.07, 0.85, 56.35], [-3.27, 0.96, 54.74], [-1.73, 3.13, 53.72], [-1.73, 6.39, 52.75], [-0.19, 2.04, 51.74], [-2.37, 2.12, 50.13], [-1.12, 4.11, 50.07], [-1.65, 6.41, 46.87], [-0.39, 1.87, 46.81], [-2.57, 1.95, 45.21], [-1.03, 4.13, 44.21], [-1.03, 0.86, 43.21], [-8.72, 3.04, 42.22], [-1.66, 3.11, 40.61], [-3.5, 0.75, 40.54], [-0.95, 0.87, 37.35], [-8.92, 2.86, 37.28], [-1.87, 2.94, 35.68], [-3.41, 0.76, 34.63], [-0.32, 1.84, 33.69], [-1.88, 6.17, 32.65], [-1.02, 4.11, 31.03], [-2.55, 1.94, 31.2]], "relaxed_positions_A": [[-2.31, 3.73, 8.42], [-4.62, 5.1, 7.61], [-4.61, 6.47, 10.11], [-2.3, 1.58, 10.2], [-2.31, 3.26, 12.48], [-4.62, 4.9, 12.48], [-4.62, 0.0, 14.78], [-2.31, 1.63, 14.78], [-2.31, 3.26, 17.09], [-4.62, 4.9, 17.09], [-4.62, 0.0, 19.4], [-2.31, 1.63, 19.4], [-2.31, 3.26, 21.71], [-4.62, 4.9, 21.71], [-4.62, 0.0, 24.02], [-2.31, 1.63, 24.02], [-2.32, 3.28, 26.38], [-4.6, 4.93, 26.36], [-4.78, 0.12, 28.6], [-2.34, 1.5, 28.65], [-6.93, 3.73, 8.42], [-9.23, 5.1, 7.61], [-9.22, 6.47, 10.11], [-6.92, 1.58, 10.2], [-6.92, 3.26, 12.48], [0.0, 4.9, 12.48], [0.0, 0.0, 14.78], [-6.92, 1.63, 14.78], [-6.92, 3.26, 17.09], [0.0, 4.9, 17.09], [0.0, 0.0, 19.4], [-6.92, 1.63, 19.4], [-6.92, 3.26, 21.71], [0.0, 4.9, 21.71], [0.0, 0.0, 24.02], [-6.92, 1.63, 24.02], [-6.9, 3.34, 26.19], [-0.01, 4.88, 26.33], [-9.07, 0.18, 28.46], [-6.92, 1.92, 28.55], [-2.39, 5.43, 56.52], [-4.15, 3.02, 56.47], [-6.36, 3.13, 54.86], [-4.81, 5.3, 53.85], [-4.82, 2.04, 52.87], [-3.27, 4.22, 51.87], [-5.45, 4.29, 50.26], [-4.21, 6.28, 50.2], [-4.73, 2.06, 47.0], [-3.47, 4.05, 46.94], [-5.65, 4.12, 45.33], [-4.11, 6.3, 44.33], [-4.12, 3.03, 43.34], [-2.57, 5.21, 42.34], [-4.75, 5.28, 40.73], [-6.58, 2.92, 40.67], [-4.03, 3.05, 37.47], [-2.77, 5.04, 37.41], [-4.95, 5.11, 35.8], [-6.47, 2.94, 34.83], [-3.41, 4.02, 33.8], [-4.97, 1.88, 32.79], [-4.31, 6.09, 31.24], [-5.77, 3.97, 31.2], [-5.46, 1.08, 56.52], [-7.23, 5.2, 56.47], [-0.2, 5.3, 54.86], [-7.89, 0.95, 53.85], [-7.89, 4.21, 52.87], [-6.35, 6.39, 51.87], [-8.53, 6.46, 50.26], [-7.28, 1.93, 50.2], [-7.81, 4.23, 47.0], [-6.55, 6.22, 46.94], [-8.73, 6.3, 45.33], [-7.19, 1.95, 44.33], [-7.19, 5.21, 43.34], [-5.65, 0.86, 42.34], [-7.83, 0.93, 40.73], [-0.43, 5.1, 40.67], [-7.11, 5.22, 37.47], [-5.85, 0.68, 37.41], [-8.03, 0.76, 35.8], [-0.36, 5.13, 34.76], [-6.49, 6.2, 33.84], [-7.99, 4.03, 32.82], [-7.24, 1.89, 31.48], [-8.84, 6.14, 31.16], [-8.54, 3.26, 56.52], [-1.08, 0.85, 56.47], [-3.28, 0.95, 54.86], [-1.74, 3.13, 53.85], [-1.74, 6.39, 52.87], [-0.2, 2.04, 51.87], [-2.37, 2.11, 50.26], [-1.13, 4.11, 50.2], [-1.66, 6.41, 47.0], [-0.4, 1.87, 46.94], [-2.58, 1.94, 45.33], [-1.03, 4.12, 44.33], [-1.04, 0.86, 43.34], [-8.73, 3.03, 42.34], [-1.67, 3.1, 40.73], [-3.5, 0.75, 40.67], [-0.96, 0.87, 37.47], [-8.93, 2.86, 37.41], [-1.88, 2.93, 35.8], [-3.4, 0.74, 34.75], [-0.35, 1.85, 33.82], [-1.89, 6.17, 32.74], [-1.0, 4.11, 31.13], [-2.55, 1.96, 31.29]], "largest_force_eV_per_A": 0.062}, "notes_on_the_results": {"warnings": ["r²SCAN inverts InSb's bands, at least with spin–orbit coupling, so its shifts are those of its p and s levels at Γ, which were told apart once beforehand. Its edges are less sure for that.", "In r²SCAN's narrower gaps the two crystals' bands overlap, so charge that passes between them may make the offsets too small."]}, "run_times": ["structure search with the learned potential PET-MAD and D3 (112 atoms): 225 s on 16 vCPUs (Intel Xeon).", "r²SCAN+rVV10 potentials and edges of a bulk crystal in our DFT code, 2 runs (2 to 8 atoms): 5 to 10 s each on 16 vCPUs (AMD EPYC).", "HSE06 band edges of a bulk crystal in our DFT code, 2 runs (2 to 8 atoms): 6 to 9 s each on 16 vCPUs (AMD EPYC).", "r²SCAN+rVV10 relaxation of a slab in our DFT code, 3 runs (40 to 112 atoms): 82 to 982 s each on 16 vCPUs (AMD EPYC).", "r²SCAN+rVV10 single point of a slab in our DFT code, 3 runs (40 to 112 atoms): 27 to 181 s each on 16 vCPUs (AMD EPYC)."]}